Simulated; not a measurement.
{"formula": "Sr6Ag16N", "space_group": "Im-3m", "property": "Bader charges", "method": {"name": "r²SCAN, with Bader's analysis of the density", "program": "our DFT code", "known_error": "In our tests on over 100 crystals, our DFT code's and VASP's mean charges of an element differed by 0.01 e in the median, and by about 0.3 e at most, in perchlorates, where our DFT code's match a calculation with all the electrons."}, "notes": ["Sites are numbered by element in the order of the structure's list, and are given only where an element's atoms differ by 0.05 e or more.", "A Bader charge is not an oxidation state: in a salt it's usually smaller, and in an alloy it also counts how the atoms share the space.", "Our own script averages the atoms' charges, and gives any maximum of the density on a bond between two like atoms of a non-metal or metalloid to those atoms.", "Electrons between the atoms, as in an electride, count as an atom's unless the density has a maximum there."], "values": {"mean_charges_e": {"Sr": 1.38, "Ag": -0.39, "N": -2.03}, "charges_of_unlike_sites_e": {"Ag1": -0.49, "Ag2": -0.36}, "mean_basin_volumes_Å3": {"Sr": 19.6, "Ag": 22.9, "N": 22.6}}, "structure": {"cell": {"a": 10.045}, "sites": [["Sr", "12e", 0.263, 0, 0], ["Ag", "8c", 0.25, 0.25, 0.25], ["Ag", "24h", 0, 0.339, 0.339], ["N", "2a", 0, 0, 0]], "relaxed_in": "r²SCAN", "starting_structure": "a guess, made by putting other elements into another crystal's structure, and relaxing or resizing it with learned potentials"}, "ground_state": {"method": "r²SCAN", "program": "our DFT code", "energy_above_hull_meV_per_atom": 0, "magnetic_order": "none"}, "run_times": {"this_property": ["Our DFT code, r²SCAN single point with Bader charges (23 atoms, 6×6×6 k-mesh): 27 s on 16 vCPUs (Intel Xeon)."]}}